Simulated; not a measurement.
{"material": "C2/m Ga₄GeO₈(001) on I4/mmm Ba₂ZnN₂(001)", "family": "junctions of semiconductors and insulators", "design": {"substrate": "Ba2ZnN2", "film": "Ga4GeO8", "fit": 1}, "method": "One abrupt interface between two stoichiometric slabs in vacuum, at 0 K, with the film strained to the substrate. Indices are on the axes of each space group's standard setting. Each crystal was relaxed beforehand in r²SCAN+rVV10 in VASP. The learned potential PET-MAD ranked its faces and endings, and with D3 chose the arrangement, and but for magnetic metals and some other magnets set the film's thinning and inner displacements and each slab's far face, which DFT holds as they are. r²SCAN+rVV10 in our DFT code (PAW, 480 eV, dipole correction) relaxed up to 6 Å on each side of the interface, and the same atoms of each slab alone, for up to three pairs of endings. The values are those of the pair with the highest work of separation less the cost of its two cuts, which is the potential's less what the bare slabs gain in DFT. Band edges are those of the unstrained bulk crystals in HSE06, plus any spin–orbit shift from r²SCAN in VASP, lined up by the atoms' potentials in each slab's middle, and followed to the interface along any field there.", "check_against_measurements": {"summary": "The valence offsets were compared with published measurements on 103 pairs, whatever face was measured, and the conduction offsets on 40, many of them derived from measured gaps. They were 0.91 and 0.93 eV off (root mean square). Half of the valence offsets were within 0.38 eV, but 19 missed by over 1 eV, and the worst by 3.9 eV. Sorted afterwards, those with a face that is said to be made neutral by a partly filled plane, or with a warning of a field, did no better than predicting no change, and those with a gap of over 6 eV were about 1.2 eV off. The work and the dipole are unchecked. About a fifth of the library was added after this comparison: most of its magnets, ordered alloys and semimetals, every crystal of over 24 atoms, and those with Pr, Nd or a noble gas.", "properties": {"valence offset": {"bar": "missed, with a mean error in a change of 0.92 eV, against a bar of 0.35 and 1.76 for predicting no change", "least_change_taken_as_resolved": "0.95 eV"}, "conduction offset": {"bar": "missed, with a mean error in a change of 0.70 eV, against a bar of 0.35 and 1.42 for predicting no change", "least_change_taken_as_resolved": "0.95 eV"}}}, "known_limit": "Our DFT code often warns that a k-mesh, which is shifted off Γ, lacks the crystal's symmetry. For 107 bulk crystals with that warning, the HSE06 gaps were within 0.1 eV of VASP's. Its effect on the slabs is untested.", "warnings": ["Nothing tests how far the two crystals would react in time, or whether this interface could be grown. Other faces, endings or oxygen contents can give very different values."], "caution": "Some of these results are doubtful; see the notes after them.", "substrate": {"formula": "Ba2ZnN2", "space_group": "I4/mmm", "lattice_lengths_A": [4.146, 4.146, 12.914], "face": "(001)", "cells_in_the_ending": 1, "outer_planes_before_relaxing": "BaN, Zn at 2.0 Å", "on_the_relaxed_bare_face": "each element's outermost atom lies at a depth of 0.0 Å for Ba, 0.3 Å for N and 2.1 Å for Zn", "hse06_gap_eV": 1.18, "r2scan_rvv10_gap_without_spin_orbit_coupling_eV": 0.67, "spin_orbit_coupling_included": true, "bare_ionisation_energy_eV": 1.68, "bare_electron_affinity_eV": 0.5}, "film": {"formula": "Ga4GeO8", "space_group": "C2/m", "lattice_lengths_A": [12.183, 3.007, 9.402], "face": "(001)", "cells_in_the_ending": 1, "outer_planes_before_relaxing": "O, Ga at 0.8 Å, GaO at 1.3 Å, O at 1.9 Å", "on_the_relaxed_bare_face": "each element's outermost atom lies at a depth of 0.0 Å for O, 1.0 Å for Ga and 3.6 Å for Ge", "note": "The lattice lengths are the unstrained crystal's, and the bare levels the strained film's.", "hse06_gap_eV": 4.25, "r2scan_rvv10_gap_without_spin_orbit_coupling_eV": 3.02, "spin_orbit_coupling_included": true, "bare_ionisation_energy_eV": 9.4, "bare_electron_affinity_eV": 5.15}, "fit": "4 cells of Ga₄GeO₈(001) on 4 of Ba₂ZnN₂(001), with [010] along [1-10], in 68.7 Å² and 236 atoms; the film is strained by −2.5% and −3.8% in the plane and +2.5% along its normal", "values": {"valence_offset_eV": -4.45, "conduction_offset_eV": -1.39, "work_of_separation_J_per_m2": 0.92, "shortest_distance_across_A": 2.77, "interface_dipole_eV": 3.26, "alignment": "a broken gap (type III), with the lower conduction edge in Ga₄GeO₈ and the higher valence edge in Ba₂ZnN₂"}, "standard_errors": {"valence_offset_eV": 0.2, "conduction_offset_eV": 0.2, "interface_dipole_eV": 0.2}, "definitions": {"valence_offset_eV": "The film's valence edge less the substrate's.", "conduction_offset_eV": "The film's conduction edge less the substrate's.", "work_of_separation_J_per_m2": "The energy to part the interface into two relaxed slabs, with the film still strained.", "shortest_distance_across_A": "The shortest distance between an atom of the substrate and one of the film.", "interface_dipole_eV": "How far joining raises the film's levels against the substrate's, from where a common vacuum level puts them.", "standard_errors": "Rough allowances for tied endings, a field in a slab, charge in r²SCAN's bands or a semimetal's gap on the k-mesh. They aren't statistical, and leave out the method's own error."}, "search": ["the learned potential PET-MAD, with D3's dispersion, relaxed 32 placings, and has a work of separation of 1.05 J/m² for this one", "Ba₂ZnN₂ ends, before relaxing and in one cell of its face, in BaN, Zn at 2.0 Å", "Ga₄GeO₈ ends, before relaxing and in one cell of its face, in O, Ga at 0.8 Å, GaO at 1.3 Å, O at 1.9 Å"], "other_endings": [], "bonding": "shortest distance across 2.77 Å (O–Ba, the film's atom first); contacts within 1.17 times their covalent radii and 0.7 Å of both atoms' shortest: O–Ba 5.8 per nm² at 2.77–2.83 Å", "structure": {"cell_A": [[4.146, 4.146, 0.0], [-8.292, 8.292, 0.0], [0.0, 0.0, 64.0]], "symbols": "Ba N Zn N Ba Ba N Zn N Ba Ba N Zn N Ba Ba N Zn N Ba Ba N Zn N Ba Ba N Zn N Ba Ba N Zn N Ba Ba N Zn N Ba Ba N Zn N Ba Ba N Zn N Ba Ba N Zn N Ba Ba N Zn N Ba Ba N Zn N Ba Ba N Zn N Ba Ba N Zn N Ba Ba N Zn N Ba O Ga O Ga O O Ge O O Ga O Ga O O Ga O Ga O O Ge O O Ga O Ga O O Ga O Ga O O Ge O O Ga O Ga O O Ga O Ga O O Ge O O Ga O Ga O O Ga O Ga O O Ge O O Ga O Ga O O Ga O Ga O O Ge O O Ga O Ga O O Ga O Ga O O Ge O O Ga O Ga O O Ga O Ga O O Ge O O Ga O Ga O O Ga O Ga O O Ge O O Ga O Ga O O Ga O Ga O O Ge O O Ga O Ga O O Ga O Ga O O Ge O O Ga O Ga O O Ga O Ga O O Ge O O Ga O Ga O", "substrate_atoms": 80, "positions_from_the_learned_potential_A": [[-4.14, 4.14, 7.37], [-2.06, 6.22, 7.76], [-2.07, 6.22, 9.56], [-2.08, 6.22, 11.38], [-0.0, 8.29, 11.52], [-2.07, 6.22, 13.96], [-0.0, 8.29, 14.14], [-4.15, 4.15, 15.96], [-4.15, 4.15, 17.79], [-2.07, 6.22, 17.97], [-4.15, 4.15, 20.41], [-2.07, 6.22, 20.6], [-2.07, 6.22, 22.42], [-2.07, 6.22, 24.24], [-0.0, 8.29, 24.43], [-2.09, 6.19, 26.91], [-4.05, 4.2, 26.96], [-0.11, 8.17, 28.76], [-0.52, 7.95, 30.48], [-2.37, 6.16, 31.07], [-4.14, 8.29, 7.37], [-6.21, 6.22, 7.76], [-6.22, 6.22, 9.56], [-6.22, 6.22, 11.38], [-4.15, 8.29, 11.52], [-6.22, 6.22, 13.96], [-4.15, 8.29, 14.14], [-4.15, 8.29, 15.96], [-4.15, 8.29, 17.79], [-2.07, 10.36, 17.97], [-4.15, 8.29, 20.41], [-2.07, 10.36, 20.6], [-2.07, 10.36, 22.42], [-2.07, 10.36, 24.24], [-4.15, 8.29, 24.43], [-2.09, 10.35, 26.91], [-4.11, 8.4, 26.95], [-4.26, 8.18, 28.75], [-4.47, 7.76, 30.47], [-2.11, 10.07, 31.1], [-8.28, 8.29, 7.37], [-6.21, 10.36, 7.76], [-6.22, 10.36, 9.56], [2.07, 2.08, 11.38], [4.14, 4.14, 11.52], [2.07, 2.07, 13.96], [4.15, 4.15, 14.14], [0.0, 0.0, 15.96], [0.0, 0.0, 17.79], [2.07, 2.07, 17.97], [0.0, 0.0, 20.41], [2.07, 2.07, 20.6], [2.07, 2.07, 22.42], [2.07, 2.07, 24.24], [4.15, 4.15, 24.43], [-6.24, 10.34, 26.91], [-8.19, 8.34, 26.97], [-4.26, 12.31, 28.77], [3.62, 3.79, 30.49], [1.77, 2.02, 31.09], [0.01, 4.14, 7.37], [-2.06, 2.07, 7.76], [-2.07, 2.07, 9.56], [-2.08, 2.08, 11.38], [-0.0, 4.14, 11.52], [-2.07, 2.07, 13.96], [-0.0, 4.15, 14.14], [0.0, 4.15, 15.96], [0.0, 4.15, 17.79], [2.07, 6.22, 17.97], [0.0, 4.15, 20.41], [2.07, 6.22, 20.6], [-2.07, 2.07, 22.42], [-2.07, 2.07, 24.24], [-0.0, 4.15, 24.43], [2.05, 6.2, 26.91], [0.04, 4.26, 26.96], [-0.12, 4.02, 28.76], [-0.33, 3.6, 30.47], [2.02, 5.9, 31.11], [0.59, 4.3, 56.63], [-0.41, 5.32, 55.56], [-1.72, 6.62, 55.91], [-3.54, 6.37, 55.64], [-1.34, 4.17, 54.47], [1.26, 3.64, 53.75], [-0.5, 3.33, 53.01], [-0.23, 5.13, 52.45], [-0.03, 2.86, 51.27], [-0.76, 5.68, 50.82], [-2.52, 5.37, 50.64], [1.36, 3.54, 50.14], [0.04, 4.86, 49.34], [-2.61, 7.51, 48.77], [-0.82, 3.65, 47.98], [-2.12, 4.92, 47.48], [-1.82, 6.69, 47.3], [0.58, 4.33, 46.85], [-2.32, 7.2, 45.6], [1.01, 3.87, 45.12], [-0.84, 3.66, 44.64], [-3.72, 6.54, 43.39], [-1.33, 4.18, 42.94], [-1.03, 5.94, 42.76], [-2.33, 7.22, 42.26], [-0.53, 3.36, 41.46], [-3.18, 6.01, 40.89], [0.68, 4.22, 40.1], [-0.62, 5.5, 39.6], [-2.39, 5.19, 39.42], [-0.08, 2.92, 38.86], [-2.91, 5.73, 37.75], [2.54, 4.43, 37.23], [0.8, 4.1, 36.37], [-1.78, 6.73, 35.7], [0.41, 4.48, 34.53], [-1.42, 4.26, 34.25], [-2.72, 5.53, 34.74], [1.52, 3.45, 33.53], [-4.59, 7.41, 56.63], [-5.59, 8.43, 55.56], [1.39, 1.44, 55.91], [-0.43, 1.19, 55.64], [-6.52, 7.28, 54.47], [-3.92, 6.75, 53.75], [-5.69, 6.44, 53.01], [-5.41, 8.24, 52.45], [-5.22, 5.97, 51.27], [-5.94, 8.79, 50.82], [-7.71, 8.48, 50.64], [-3.82, 6.65, 50.14], [-5.14, 7.97, 49.34], [0.5, 2.33, 48.77], [-6.0, 6.76, 47.98], [-7.3, 8.03, 47.48], [1.29, 1.51, 47.3], [-4.6, 7.44, 46.85], [0.79, 2.02, 45.6], [-4.17, 6.98, 45.12], [-6.02, 6.77, 44.64], [-0.61, 1.36, 43.39], [-6.52, 7.29, 42.94], [-6.21, 9.05, 42.76], [0.78, 2.04, 42.26], [-5.71, 6.47, 41.46], [-0.08, 0.83, 40.89], [-4.5, 7.33, 40.1], [-5.81, 8.61, 39.6], [-7.57, 8.3, 39.42], [-5.26, 6.02, 38.86], [0.19, 0.56, 37.77], [-2.65, 7.54, 37.23], [-4.39, 7.2, 36.36], [1.27, 1.5, 35.7], [-4.76, 7.58, 34.51], [-6.61, 7.36, 34.15], [0.36, 0.38, 34.58], [-3.71, 6.47, 33.53], [-1.48, 2.23, 56.63], [-2.49, 3.24, 55.56], [-3.79, 4.55, 55.91], [-1.47, 8.44, 55.64], [0.73, 6.24, 54.47], [-0.81, 1.57, 53.75], [1.57, 5.41, 53.01], [-2.3, 3.06, 52.45], [2.04, 4.93, 51.27], [-2.83, 3.6, 50.82], [-0.45, 7.44, 50.64], [-0.72, 1.47, 50.14], [-2.03, 2.79, 49.34], [-4.68, 5.44, 48.77], [1.26, 5.72, 47.98], [-0.05, 7.0, 47.48], [-3.89, 4.62, 47.3], [-1.49, 2.26, 46.85], [-4.39, 5.13, 45.6], [-1.06, 1.8, 45.12], [1.23, 5.73, 44.64], [-1.65, 8.62, 43.39], [0.74, 6.25, 42.94], [-3.1, 3.87, 42.76], [-4.4, 5.15, 42.26], [1.54, 5.44, 41.46], [-1.11, 8.09, 40.89], [-1.39, 2.15, 40.1], [-2.7, 3.42, 39.6], [-0.32, 7.26, 39.42], [1.99, 4.98, 38.86], [-0.86, 7.82, 37.77], [0.46, 2.36, 37.23], [-1.31, 2.05, 36.44], [-3.89, 4.57, 35.72], [-1.71, 2.46, 34.66], [0.64, 6.32, 34.14], [-0.68, 7.65, 34.56], [-0.67, 1.47, 33.55], [-2.52, 9.49, 56.63], [-3.52, 10.5, 55.56], [3.46, 3.51, 55.91], [1.64, 3.26, 55.64], [-4.45, 9.35, 54.47], [-1.85, 8.82, 53.75], [-3.61, 8.51, 53.01], [-3.33, 10.31, 52.45], [-3.14, 8.04, 51.27], [-3.87, 10.86, 50.82], [-5.63, 10.55, 50.64], [-1.75, 8.72, 50.14], [-3.06, 10.04, 49.34], [2.57, 4.4, 48.77], [-3.93, 8.83, 47.98], [-5.23, 10.11, 47.48], [3.37, 3.58, 47.3], [-2.53, 9.51, 46.85], [2.86, 4.09, 45.6], [-2.1, 9.06, 45.12], [-3.95, 8.84, 44.64], [1.46, 3.43, 43.39], [-4.44, 9.36, 42.94], [-4.14, 11.13, 42.76], [2.86, 4.12, 42.26], [-3.64, 8.55, 41.46], [2.0, 2.9, 40.89], [-2.43, 9.41, 40.1], [-3.73, 10.68, 39.6], [-5.5, 10.37, 39.42], [-3.2, 8.09, 38.86], [2.27, 2.62, 37.75], [-4.72, 5.46, 37.23], [-2.35, 9.32, 36.46], [3.43, 3.59, 35.71], [-2.76, 9.73, 34.69], [-4.55, 9.42, 34.22], [-5.83, 10.72, 34.7], [-1.77, 8.69, 33.57]], "relaxed_positions_A": [[-4.14, 4.14, 7.37], [-2.06, 6.22, 7.76], [-2.07, 6.22, 9.56], [-2.08, 6.22, 11.38], [-0.0, 8.29, 11.52], [-2.07, 6.22, 13.96], [0.0, 8.29, 14.14], [-4.15, 4.15, 15.96], [-4.15, 4.15, 17.79], [-2.07, 6.22, 17.97], [-4.15, 4.15, 20.41], [-2.07, 6.22, 20.6], [-2.07, 6.22, 22.42], [-2.07, 6.22, 24.24], [0.0, 8.29, 24.43], [-2.09, 6.2, 26.91], [-4.13, 4.14, 27.02], [-0.04, 8.19, 28.85], [-0.19, 8.07, 30.64], [-2.33, 6.19, 31.11], [-4.14, 8.29, 7.37], [-6.21, 6.22, 7.76], [-6.22, 6.22, 9.56], [-6.22, 6.22, 11.38], [-4.15, 8.29, 11.52], [-6.22, 6.22, 13.96], [-4.15, 8.29, 14.14], [-4.15, 8.29, 15.96], [-4.15, 8.29, 17.79], [-2.07, 10.36, 17.97], [-4.15, 8.29, 20.41], [-2.07, 10.36, 20.6], [-2.07, 10.36, 22.42], [-2.07, 10.36, 24.24], [-4.15, 8.29, 24.43], [-2.09, 10.34, 26.92], [-4.15, 8.35, 26.99], [-4.25, 8.21, 28.81], [-4.35, 7.9, 30.56], [-2.09, 10.15, 31.15], [-8.28, 8.29, 7.37], [-6.21, 10.36, 7.76], [-6.22, 10.36, 9.56], [2.07, 2.08, 11.38], [4.14, 4.14, 11.52], [2.07, 2.07, 13.96], [4.15, 4.15, 14.14], [0.0, 0.0, 15.96], [0.0, 0.0, 17.79], [2.07, 2.07, 17.97], [0.0, 0.0, 20.41], [2.07, 2.07, 20.6], [2.07, 2.07, 22.42], [2.07, 2.07, 24.24], [4.15, 4.15, 24.43], [-6.24, 10.35, 26.91], [-8.26, 8.3, 27.01], [-4.22, 12.32, 28.83], [3.82, 3.84, 30.6], [1.82, 2.06, 31.11], [0.01, 4.14, 7.37], [-2.06, 2.07, 7.76], [-2.07, 2.07, 9.56], [-2.08, 2.08, 11.38], [-0.0, 4.14, 11.52], [-2.07, 2.07, 13.96], [0.0, 4.15, 14.14], [0.0, 4.15, 15.96], [0.0, 4.15, 17.79], [2.07, 6.22, 17.97], [0.0, 4.15, 20.41], [2.07, 6.22, 20.6], [-2.07, 2.07, 22.42], [-2.07, 2.07, 24.24], [0.0, 4.15, 24.43], [2.05, 6.19, 26.92], [-0.01, 4.2, 26.99], [-0.11, 4.06, 28.8], [-0.24, 3.77, 30.56], [2.02, 6.01, 31.14], [0.6, 4.3, 56.59], [-0.41, 5.31, 55.52], [-1.71, 6.61, 55.88], [-3.53, 6.36, 55.6], [-1.34, 4.16, 54.43], [1.27, 3.63, 53.71], [-0.5, 3.32, 52.97], [-0.22, 5.12, 52.41], [-0.03, 2.85, 51.23], [-0.76, 5.67, 50.78], [-2.52, 5.36, 50.6], [1.36, 3.53, 50.1], [0.05, 4.85, 49.3], [-2.61, 7.5, 48.74], [-0.81, 3.64, 47.94], [-2.12, 4.92, 47.44], [-1.81, 6.68, 47.26], [0.59, 4.32, 46.82], [-2.32, 7.19, 45.56], [1.02, 3.87, 45.08], [-0.83, 3.65, 44.6], [-3.71, 6.54, 43.35], [-1.33, 4.17, 42.9], [-1.02, 5.94, 42.72], [-2.32, 7.22, 42.22], [-0.52, 3.36, 41.42], [-3.18, 6.0, 40.86], [0.69, 4.22, 40.06], [-0.62, 5.49, 39.56], [-2.38, 5.18, 39.38], [-0.07, 2.9, 38.87], [-2.93, 5.74, 37.74], [2.53, 4.44, 37.18], [0.79, 4.1, 36.36], [-1.8, 6.74, 35.68], [0.41, 4.47, 34.47], [-1.42, 4.25, 34.21], [-2.71, 5.51, 34.69], [1.54, 3.42, 33.51], [-4.59, 7.41, 56.59], [-5.59, 8.42, 55.52], [1.4, 1.43, 55.88], [-0.42, 1.18, 55.6], [-6.52, 7.27, 54.43], [-3.91, 6.74, 53.71], [-5.68, 6.43, 52.97], [-5.4, 8.23, 52.41], [-5.21, 5.96, 51.23], [-5.94, 8.78, 50.78], [-7.7, 8.47, 50.6], [-3.82, 6.64, 50.1], [-5.13, 7.96, 49.3], [0.5, 2.32, 48.74], [-5.99, 6.75, 47.94], [-7.3, 8.02, 47.44], [1.3, 1.5, 47.26], [-4.6, 7.43, 46.82], [0.79, 2.01, 45.56], [-4.17, 6.98, 45.08], [-6.02, 6.76, 44.6], [-0.6, 1.35, 43.35], [-6.51, 7.28, 42.9], [-6.2, 9.05, 42.72], [0.79, 2.03, 42.22], [-5.71, 6.47, 41.42], [-0.07, 0.82, 40.86], [-4.49, 7.32, 40.06], [-5.8, 8.6, 39.56], [-7.57, 8.29, 39.38], [-5.25, 6.01, 38.87], [0.17, 0.57, 37.76], [-2.66, 7.54, 37.18], [-4.4, 7.2, 36.36], [1.25, 1.5, 35.68], [-4.76, 7.58, 34.47], [-6.6, 7.36, 34.13], [0.36, 0.38, 34.52], [-3.72, 6.44, 33.51], [-1.48, 2.22, 56.59], [-2.48, 3.24, 55.52], [-3.79, 4.54, 55.88], [-1.46, 8.43, 55.6], [0.74, 6.24, 54.43], [-0.8, 1.56, 53.71], [1.57, 5.4, 52.97], [-2.29, 3.05, 52.41], [2.04, 4.92, 51.23], [-2.83, 3.6, 50.78], [-0.45, 7.43, 50.6], [-0.71, 1.46, 50.1], [-2.02, 2.78, 49.3], [-4.68, 5.43, 48.74], [1.26, 5.71, 47.94], [-0.04, 6.99, 47.44], [-3.88, 4.61, 47.26], [-1.49, 2.25, 46.82], [-4.39, 5.12, 45.56], [-1.06, 1.79, 45.08], [1.24, 5.72, 44.6], [-1.64, 8.61, 43.35], [0.74, 6.24, 42.9], [-3.09, 3.86, 42.72], [-4.39, 5.14, 42.22], [1.55, 5.43, 41.42], [-1.11, 8.08, 40.86], [-1.39, 2.14, 40.06], [-2.69, 3.42, 39.56], [-0.31, 7.25, 39.38], [1.99, 4.97, 38.87], [-0.87, 7.82, 37.76], [0.45, 2.36, 37.18], [-1.33, 2.06, 36.46], [-3.91, 4.58, 35.69], [-1.72, 2.46, 34.65], [0.64, 6.31, 34.14], [-0.67, 7.64, 34.52], [-0.67, 1.49, 33.54], [-2.51, 9.48, 56.59], [-3.52, 10.49, 55.52], [3.47, 3.5, 55.88], [1.65, 3.25, 55.6], [-4.44, 9.35, 54.43], [-1.84, 8.81, 53.71], [-3.61, 8.51, 52.97], [-3.33, 10.3, 52.41], [-3.14, 8.03, 51.23], [-3.86, 10.85, 50.78], [-5.63, 10.54, 50.6], [-1.75, 8.72, 50.1], [-3.06, 10.04, 49.3], [2.58, 4.39, 48.74], [-3.92, 8.82, 47.94], [-5.23, 10.1, 47.44], [3.37, 3.57, 47.26], [-2.52, 9.5, 46.82], [2.87, 4.08, 45.56], [-2.09, 9.05, 45.08], [-3.94, 8.83, 44.6], [1.47, 3.43, 43.35], [-4.44, 9.35, 42.9], [-4.13, 11.12, 42.72], [2.86, 4.11, 42.22], [-3.63, 8.54, 41.42], [2.0, 2.89, 40.86], [-2.42, 9.4, 40.06], [-3.73, 10.67, 39.56], [-5.49, 10.36, 39.38], [-3.19, 8.08, 38.86], [2.26, 2.63, 37.74], [-4.73, 5.47, 37.18], [-2.36, 9.33, 36.46], [3.41, 3.62, 35.69], [-2.76, 9.73, 34.66], [-4.54, 9.42, 34.23], [-5.81, 10.71, 34.7], [-1.8, 8.67, 33.54]], "largest_force_eV_per_A": 0.072}, "notes_on_the_results": {"warnings": ["Alone, the slab of Ba₂ZnN₂ has states deep in its gap, as a face that isn't fully reconstructed does. Its bare levels, the dipole and the work may therefore be far from a real surface's, and so may the line-up where the crystals hardly bond.", "The slab of Ga₄GeO₈ carries a field, by which its levels are put 0.38 eV lower at the interface than in its middle. The values are less sure for that.", "In r²SCAN's narrower gaps the two crystals' bands overlap, so charge that passes between them may make the offsets too small."]}, "run_times": ["structure search with the learned potential PET-MAD and D3 (236 atoms): 571 s on 16 vCPUs (AMD EPYC).", "r²SCAN+rVV10 potentials and edges of a bulk crystal in our DFT code, 2 runs (5 to 13 atoms): 5 to 10 s each on 16 vCPUs (AMD EPYC, Intel Xeon).", "HSE06 band edges of a bulk crystal in our DFT code, 2 runs (5 to 13 atoms): 9 to 13 s each on 16 vCPUs (Intel Xeon).", "r²SCAN+rVV10 relaxation of a slab in our DFT code, 2 runs (80 to 236 atoms): 456 to 13,440 s each on 16 vCPUs (AMD EPYC).", "r²SCAN+rVV10 single point of a slab in our DFT code, 2 runs (80 to 236 atoms): 146 to 4,951 s each on 16 vCPUs (AMD EPYC).", "r²SCAN+rVV10 relaxation of a slab in our DFT code (156 atoms): 437 s on 16 vCPUs (Intel Xeon).", "r²SCAN+rVV10 single point of a slab in our DFT code (156 atoms): 132 s on 16 vCPUs (Intel Xeon)."]}